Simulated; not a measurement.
{"formula": "ZnS2O7", "space_group": "P-1", "property": "dielectric response", "method": {"name": "r²SCAN perturbation theory, at 0 K", "program": "dft", "known_error": "In our tests against measurements, in r²SCAN, electronic permittivities of main-group and closed-shell compounds were typically 4% too high (65 crystals), and static ones under 20 were 4% off (85, mostly measured at room temperature)."}, "notes": ["The indices and the reflectance, at normal incidence, hold well below the gap and above the vibrations, and the polarisability is by Clausius and Mossotti's relation. A single permittivity is a mean over directions, and the single index and the reflectance follow from the mean electronic permittivity. The principal indices are listed lowest first, and the birefringence is their spread.", "Tensors have x along a and y in the plane of a and b, and a Born tensor is that of the atom at its site's listed position, with a row for each direction of the field. An element's sites are numbered in the structure's order.", "The listed frequencies are harmonic, at Γ and transverse, with each degenerate set given once. Stability away from Γ wasn't calculated.", "The remaining notes are on the crystal's structure and ground state.", "The gap in r²SCAN is typically 20 to 30% too narrow, by our tests."], "structure": {"cell": {"a": 4.872, "b": 7.019, "c": 8.162, "alpha": 93.37, "beta": 94.23, "gamma": 107.41}, "sites": [["Zn", "1a", 0, 0, 0], ["Zn", "1h", 0.5, 0.5, 0.5], ["S", "2i", 0.0259, 0.6528, 0.2732], ["S", "2i", 0.3626, 0.7445, 0.8147], ["O", "2i", 0.0977, 0.8241, 0.1778], ["O", "2i", 0.1425, 0.8444, 0.8191], ["O", "2i", 0.1228, 0.3228, 0.5833], ["O", "2i", 0.2654, 0.5736, 0.3048], ["O", "2i", 0.2092, 0.5135, 0.8567], ["O", "2i", 0.4131, 0.1934, 0.0498], ["O", "2i", 0.4609, 0.7342, 0.6521]], "relaxed_in": "r²SCAN", "starting_structure": "a guess, made by putting other elements into another crystal's structure, and relaxing or resizing it with learned potentials"}, "values": {"static_permittivity": 5.79, "electronic_permittivity": 2.47, "ionic_permittivity": 3.32, "refractive_index": 1.57, "principal_refractive_indices": [1.554, 1.577, 1.584], "birefringence": 0.03, "reflectance_below_the_gap": 0.049, "electronic_polarisability_Å3_per_formula_unit": 10.4, "static_permittivity_tensor": [[6.0, 0.13, 0.2], [0.13, 6.2, 0.53], [0.2, 0.53, 5.16]], "electronic_permittivity_tensor": [[2.5, 0.02, -0.01], [0.02, 2.48, 0.03], [-0.01, 0.03, 2.44]], "born_charges_e": [{"site": "Zn1", "mean": 2.74, "tensor": [[2.77, 0.04, -0.31], [-0.23, 3.03, -0.1], [0.38, 0.14, 2.43]]}, {"site": "Zn2", "mean": 2.48, "tensor": [[2.89, -0.23, 0.17], [-0.14, 1.72, 0], [-0.46, 0.03, 2.83]]}, {"site": "S1", "mean": 3.57, "tensor": [[3.53, -0.14, -0.04], [0.45, 3.69, 0.06], [0.13, -0.53, 3.51]]}, {"site": "S2", "mean": 3.51, "tensor": [[3.59, 0.27, 0.02], [-0.1, 3.62, 0.39], [-0.3, 0.66, 3.33]]}, {"site": "O1", "mean": -1.44, "tensor": [[-0.84, 0.04, -0.01], [0.01, -2.07, 0.87], [-0.07, 0.84, -1.4]]}, {"site": "O2", "mean": -1.36, "tensor": [[-1.83, 0.51, 0.26], [0.75, -1.27, -0.27], [0.4, -0.37, -0.98]]}, {"site": "O3", "mean": -1.31, "tensor": [[-1.46, -0.13, 0.57], [-0.18, -0.88, 0.07], [0.65, 0.16, -1.59]]}, {"site": "O4", "mean": -1.36, "tensor": [[-2.03, 0.54, -0.42], [0.28, -0.91, 0.14], [-0.52, 0.32, -1.14]]}, {"site": "O5", "mean": -1.54, "tensor": [[-1.05, -0.67, -0.23], [-0.64, -2.47, -0.42], [-0.22, -0.5, -1.08]]}, {"site": "O6", "mean": -1.39, "tensor": [[-1.6, -0.41, -0.64], [-0.5, -1.14, -0.51], [-0.57, -0.38, -1.42]]}, {"site": "O7", "mean": -1.31, "tensor": [[-1.13, 0.08, 0.56], [0.13, -0.94, -0.28], [0.55, -0.3, -1.87]]}], "infrared_active_frequencies_cm-1": [94, 121, 124, 135, 147, 151, 166, 182, 202, 225, 242, 277, 330, 342, 376, 450, 507, 548, 553, 571, 593, 648, 734, 753, 1063, 1115, 1243, 1249, 1270, 1284], "permittivity_that_each_adds": [0.01, 0.15, 0.35, 0.43, 0.3, 0.15, 0.3, 0.15, 0.07, 0.24, 0.11, 0.16, 0.03, 0.03, 0.05, 0.01, 0.02, 0.09, 0.01, 0.14, 0.04, 0.01, 0.04, 0.14, 0.02, 0.01, 0.01, 0.12, 0.08, 0.06], "other_optical_frequencies_cm-1": [64, 82, 111, 122, 135, 159, 189, 201, 274, 330, 345, 371, 453, 511, 544, 547, 559, 586, 648, 735, 756, 1057, 1133, 1222, 1228, 1247, 1355], "highest_polar_longitudinal_frequency_cm-1": 1361}, "ground_state": {"method": "r²SCAN", "program": "dft", "energy_above_hull_meV_per_atom": 0, "magnetic_order": "none"}, "notes_on_the_results": {"notes": ["Of the 3.32 that the ions add to the mean permittivity, 0.43 comes from the vibration at 135 cm⁻¹ (kinetic energy 55% O and 41% Zn), 0.35 from that at 124 cm⁻¹ (46% O, 33% Zn and 20% S) and 0.30 from that at 166 cm⁻¹ (54% Zn and 39% O). The lowest vibration that adds 0.1 or more is at 121 cm⁻¹ (83% O and 12% Zn), and adds 0.15. The polar vibrations' mean frequency, weighted by what each adds and taken over inverse squares, is 177 cm⁻¹.", "The lowest optical vibration's kinetic energy is 67% O and 33% S, and the highest one's 55% O and 45% S.", "The structure's symmetry forbids piezoelectricity."]}, "run_times": {"this_property": ["r²SCAN DFPT Γ-point phonons, permittivity and Born charges with their ground state (20 atoms, 40 k-points, further k-points of its own for the field's response): 54 s on 16 vCPUs (AMD EPYC)."]}}